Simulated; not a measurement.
{"material": "R-3m PtCoO₂(0001) on Pnma Sr₃SiO(010)", "family": "metals on semiconductors and insulators", "design": {"substrate": "Sr3SiO", "film": "PtCoO2", "fit": 1}, "method": "One abrupt interface between two stoichiometric slabs in vacuum, at 0 K, with the film strained to the substrate. Indices are on the axes of each space group's standard setting. Each crystal was relaxed beforehand in r²SCAN+rVV10 in VASP. The learned potential PET-MAD ranked its faces and endings, and with D3 chose the arrangement, and but for magnetic metals and some other magnets set the film's thinning and inner displacements and each slab's far face, which DFT holds as they are. r²SCAN+rVV10 in our DFT code (PAW, 480 eV, dipole correction) relaxed up to 6 Å on each side of the interface, and the same atoms of each slab alone, for up to three pairs of endings. The values are those of the pair with the highest work of separation less the cost of its two cuts, which is the potential's less what the bare slabs gain in DFT. Band edges are those of the unstrained bulk crystals in HSE06, plus any spin–orbit shift from r²SCAN in VASP, lined up by the atoms' potentials in each slab's middle, and followed to the interface along any field there.", "check_against_measurements": {"summary": "The barriers were compared with published measurements on 249 pairs, whatever face was measured and with a pair's two barriers related by its measured gap, and were 0.45 eV off for electrons and 0.53 for holes (root mean square), with the largest misses on wide gaps. Their differences between two substrates under one metal beat predicting none, though for electrons only narrowly without the gaps of over 5 eV, but those between two metals on one substrate didn't: they were 0.44 eV off against 0.38, though 70% of those measured at 0.2 eV or more had the right sign. The works were compared with those of 62 pairs, mostly from liquid drops on ceramics or glass and then raised by 28% (the median by which the solid metals' calculated surface energies exceed their liquids' measured surface tensions), and were 0.76 J/m² too high on average, most of all on nitrides, SiC and diamond, and their differences were worse than predicting none (1.04 against 0.54 J/m²). The dipole is unchecked. Where two metals' barriers were calculated to differ by 0.65 eV or more, the measured difference was typically a third of that, so a ranking of metals is the calculation's, and may not hold in real contacts. The 25 electron barriers that were calculated at 0.6 eV or less, with 1.5 eV or more for holes, were 0.5 eV too low on average. About a fifth of the library was added after this comparison: most of its magnets, ordered alloys and semimetals, every crystal of over 24 atoms, and those with Pr, Nd or a noble gas. Eleven electron barriers with those metals, seven of them Cr's, were then 0.77 eV off, or 0.43 without Cr on BN, which was 2.2 eV too low. Three more were stopped unfinished.", "properties": {"electron barrier": {"bar": "missed, with an error in a change of substrate of 0.63 eV, against a bar of 0.40 and 1.31 for predicting no change", "least_change_taken_as_resolved": "0.65 eV"}, "hole barrier": {"bar": "missed, with an error in a change of substrate of 0.80 eV, against a bar of 0.40 and 1.71 for predicting no change", "least_change_taken_as_resolved": "0.8 eV"}}, "failed": {"a barrier's change between two metals on one substrate": "an error of 0.44 eV, against a bar of 0.40 and 0.38 for predicting no change", "work of separation": "an error in a change of 1.04 J/m², against a bar of 0.45 and 0.54 for predicting no change"}}, "known_limit": "Against measurements of liquid metals on crystals with a gap, this method's works of separation did worse than predicting no change. They are those of ideal, clean faces, and can be many times the measured ones, above all on diamond, SiC and nitrides.", "warnings": ["Nothing tests how far the two crystals would react in time, or whether this interface could be grown. Other faces, endings or oxygen contents can give very different values."], "caution": "Some of these results are doubtful; see the notes after them.", "substrate": {"formula": "Sr3SiO", "space_group": "Pnma", "lattice_lengths_A": [7.107, 10.057, 7.12], "face": "(010)", "cells_in_the_ending": 1, "outer_planes_before_relaxing": "Sr₂O, Sr₂Si₂ at 2.5 Å (the cut goes through a plane of Sr₄O₂, and leaves it partly filled, with Sr₂O)", "on_the_relaxed_bare_face": "each element's outermost atom lies at a depth of 0.0 Å for Sr, 0.2 Å for O and 2.3 Å for Si", "hse06_gap_eV": 0.68, "r2scan_rvv10_gap_without_spin_orbit_coupling_eV": 0.47, "spin_orbit_coupling_included": true, "bare_ionisation_energy_eV": 2.14, "bare_electron_affinity_eV": 1.46}, "film": {"formula": "PtCoO2", "space_group": "R-3m", "lattice_lengths_A": [2.815, 2.815, 17.819], "face": "(0001)", "cells_in_the_ending": 1, "outer_planes_before_relaxing": "Pt, O at 2.0 Å, Co at 3.0 Å", "on_the_relaxed_bare_face": "each element's outermost atom lies at a depth of 0.0 Å for Pt, 2.1 Å for O and 3.0 Å for Co", "note": "The lattice lengths are the unstrained crystal's, and the bare levels the strained film's.", "bare_work_function_eV": 5.34}, "fit": "15 cells of PtCoO₂(0001) on 2 of Sr₃SiO(010), with [25-70] along [10-1], in 101.2 Å² and 220 atoms; the film is strained by +1.0% and −2.6% in the plane and +0.5% along its normal", "values": {"electron_barrier_eV": 0.91, "hole_barrier_eV": -0.22, "work_of_separation_J_per_m2": 2.72, "shortest_distance_across_A": 2.02, "interface_dipole_eV": 2.98}, "standard_errors": {"electron_barrier_eV": 0.22, "hole_barrier_eV": 0.22, "interface_dipole_eV": 0.22}, "definitions": {"electron_barrier_eV": "The substrate's conduction edge less the Fermi level.", "hole_barrier_eV": "The Fermi level less the substrate's valence edge.", "work_of_separation_J_per_m2": "The energy to part the interface into two relaxed slabs, with the film still strained.", "shortest_distance_across_A": "The shortest distance between an atom of the substrate and one of the film.", "interface_dipole_eV": "How far joining raises the film's levels against the substrate's, from where a common vacuum level puts them.", "standard_errors": "Rough allowances for tied endings, a field in a slab, charge in r²SCAN's bands or a semimetal's gap on the k-mesh. They aren't statistical, and leave out the method's own error."}, "search": ["the learned potential PET-MAD, with D3's dispersion, relaxed 32 placings of 2 pairs of endings, and has a work of separation of 2.58 J/m² for this one", "Sr₃SiO ends, before relaxing and in one cell of its face, in Sr₂O, Sr₂Si₂ at 2.5 Å (the cut goes through a plane of Sr₄O₂, and leaves it partly filled, with Sr₂O)", "PtCoO₂ ends, before relaxing and in one cell of its face, in Pt, O at 2.0 Å, Co at 3.0 Å"], "other_endings": [], "bonding": "shortest distance across 2.02 Å (Pt–O, the film's atom first); contacts within 1.17 times their covalent radii and 0.7 Å of both atoms' shortest: Pt–O 2.0 per nm² at 2.02–2.04 Å, Pt–Si 1.0 per nm² at 2.31 Å, Pt–Sr 20.7 per nm² at 2.86–3.52 Å", "structure": {"cell_A": [[7.107, 7.12, 0.0], [-7.107, 7.12, 0.0], [0.0, 0.0, 50.4]], "symbols": "O Sr Sr Sr Sr Si Si Sr Sr O O Sr Sr Sr Sr Si Si Sr Sr O O Sr Sr Sr Sr Si Si Sr Sr O O Sr Sr Sr Sr Si Si Sr Sr O O Sr Sr Sr Sr Si Si Sr Sr O O Sr Sr Sr Sr Si Si Sr Sr O O Sr Sr Sr Sr Si Si Sr Sr O O Sr Sr Sr Sr Si Si Sr Sr O O Sr Sr Sr Sr Si Si Sr Sr O O Sr Sr Sr Sr Si Si Sr Sr O O Co O Pt O Co O Pt O Co O Pt O Co O Pt O Co O Pt O Co O Pt O Co O Pt O Co O Pt O Co O Pt O Co O Pt O Co O Pt O Co O Pt O Co O Pt O Co O Pt O Co O Pt O Co O Pt O Co O Pt O Co O Pt O Co O Pt O Co O Pt O Co O Pt O Co O Pt O Co O Pt O Co O Pt O Co O Pt O Co O Pt O Co O Pt O Co O Pt O Co O Pt O Co O Pt", "substrate_atoms": 100, "positions_from_the_learned_potential_A": [[3.63, 3.91, 6.9], [2.03, 5.37, 7.15], [-1.62, 12.12, 7.1], [-0.09, 7.72, 9.21], [-3.64, 9.92, 8.94], [3.83, 6.9, 9.24], [0.22, 3.66, 9.28], [-1.59, 12.23, 11.37], [1.99, 5.5, 11.36], [0.02, 0.05, 11.68], [-3.54, 10.63, 11.75], [1.6, 1.99, 12.03], [-1.99, 8.7, 12.03], [0.04, 6.72, 14.23], [3.6, 3.96, 14.23], [-3.67, 7.15, 14.23], [-0.12, 10.66, 14.23], [-1.95, 8.72, 16.45], [1.6, 1.96, 16.45], [3.55, 3.56, 16.74], [0.0, 0.0, 16.74], [1.95, 5.52, 17.03], [-1.6, 12.28, 17.03], [-0.04, 7.52, 19.26], [-3.6, 10.28, 19.26], [3.67, 7.1, 19.26], [0.12, 3.58, 19.26], [-1.6, 12.28, 21.48], [1.95, 5.52, 21.48], [0.0, 0.0, 21.77], [3.55, 3.56, 21.77], [1.6, 1.96, 22.06], [-1.95, 8.72, 22.06], [0.04, 6.72, 24.28], [3.6, 3.96, 24.28], [-3.67, 7.15, 24.28], [-0.12, 10.66, 24.28], [-1.86, 8.82, 26.77], [1.77, 1.92, 26.71], [3.54, 3.65, 26.64], [7.04, 7.11, 26.79], [1.86, 5.43, 27.3], [-1.72, 12.3, 27.18], [-0.83, 7.91, 30.39], [-4.58, 9.26, 30.86], [3.87, 7.01, 29.49], [0.03, 3.55, 29.1], [-1.36, 11.6, 31.44], [1.85, 5.5, 31.35], [3.51, 4.0, 31.69], [-3.48, 3.91, 6.9], [-5.08, 5.37, 7.15], [-1.62, 5.0, 7.1], [-0.09, 0.6, 9.21], [3.47, 9.92, 8.94], [-3.28, 6.9, 9.24], [0.22, 10.78, 9.28], [-1.59, 5.11, 11.37], [-5.12, 5.5, 11.36], [0.02, 7.17, 11.68], [3.57, 10.63, 11.75], [1.6, 9.11, 12.03], [5.12, 8.7, 12.03], [0.04, 13.84, 14.23], [-3.51, 3.96, 14.23], [3.44, 7.15, 14.23], [-0.12, 3.54, 14.23], [5.15, 8.72, 16.45], [1.6, 9.08, 16.45], [3.55, 10.68, 16.74], [0.0, 7.12, 16.74], [-5.15, 5.52, 17.03], [-1.6, 5.16, 17.03], [-0.04, 0.4, 19.26], [3.51, 10.28, 19.26], [-3.44, 7.1, 19.26], [0.12, 10.71, 19.26], [-1.6, 5.16, 21.48], [-5.15, 5.52, 21.48], [0.0, 7.12, 21.77], [3.55, 10.68, 21.77], [1.6, 9.08, 22.06], [5.15, 8.72, 22.06], [0.04, 13.84, 24.28], [-3.51, 3.96, 24.28], [3.44, 7.15, 24.28], [-0.12, 3.54, 24.28], [5.3, 8.88, 26.47], [1.61, 8.96, 26.54], [3.55, 10.62, 26.74], [0.01, 7.07, 26.66], [-5.26, 5.41, 27.01], [-1.68, 5.3, 27.19], [-0.17, 0.44, 29.4], [3.42, 10.08, 29.43], [-3.58, 7.13, 28.86], [0.27, 10.61, 28.98], [-1.34, 4.13, 31.94], [-4.8, 5.61, 31.26], [3.43, 10.75, 31.68], [-3.15, 7.42, 43.5], [-1.73, 8.2, 42.62], [-0.31, 8.97, 41.61], [-0.32, 8.97, 39.64], [-0.32, 9.01, 37.63], [-3.15, 7.38, 36.68], [-1.74, 8.16, 35.74], [-2.11, 8.69, 33.14], [-1.73, 9.79, 43.5], [-0.31, 10.57, 42.62], [1.11, 11.34, 41.61], [1.11, 11.35, 39.64], [1.11, 11.35, 37.63], [-1.75, 9.76, 36.63], [-0.31, 10.5, 35.64], [0.18, 10.01, 33.63], [-0.31, 12.17, 43.5], [1.11, 12.95, 42.62], [-4.57, 6.6, 41.61], [-4.58, 6.6, 39.64], [-4.57, 6.58, 37.65], [-0.32, 12.11, 36.66], [1.11, 12.86, 35.73], [0.71, 12.69, 33.63], [-6.0, 7.42, 43.5], [-4.57, 8.2, 42.62], [-3.15, 8.97, 41.61], [-3.16, 8.97, 39.64], [-3.17, 9.0, 37.63], [-6.0, 7.36, 36.68], [-4.57, 8.14, 35.74], [-4.72, 7.8, 33.47], [2.53, 2.67, 43.5], [-3.15, 10.57, 42.62], [-1.73, 11.34, 41.61], [-1.74, 11.35, 39.64], [-1.76, 11.36, 37.62], [2.52, 2.63, 36.65], [-3.21, 10.56, 35.65], [3.63, 3.71, 33.67], [3.95, 5.05, 43.5], [5.38, 5.82, 42.62], [-0.31, 13.72, 41.61], [-0.32, 13.72, 39.64], [-0.31, 13.7, 37.65], [3.92, 5.02, 36.66], [5.35, 5.79, 35.71], [5.11, 6.24, 33.73], [5.38, 7.42, 43.5], [-0.31, 1.08, 42.62], [1.11, 1.85, 41.61], [1.11, 1.85, 39.64], [1.12, 1.85, 37.65], [5.37, 7.37, 36.71], [-0.32, 1.01, 35.77], [-0.11, 0.64, 32.45], [-0.31, 2.67, 43.5], [1.11, 3.45, 42.62], [2.53, 4.22, 41.61], [2.53, 4.23, 39.64], [2.51, 4.24, 37.62], [-0.31, 2.61, 36.69], [1.07, 3.4, 35.65], [0.83, 2.72, 33.73], [1.11, 5.05, 43.5], [2.53, 5.82, 42.62], [3.96, 6.6, 41.61], [3.95, 6.6, 39.64], [3.94, 6.59, 37.66], [1.08, 5.03, 36.62], [2.51, 5.86, 35.65], [2.54, 6.88, 33.83], [2.53, 7.42, 43.5], [3.95, 8.2, 42.62], [-1.73, 1.85, 41.61], [-1.74, 1.85, 39.64], [-1.73, 1.86, 37.67], [2.52, 7.4, 36.71], [3.96, 8.17, 35.77], [4.31, 7.59, 31.65], [3.95, 9.79, 43.5], [-1.73, 3.45, 42.62], [-0.31, 4.22, 41.61], [-0.32, 4.23, 39.64], [-0.3, 4.24, 37.63], [3.96, 9.75, 36.69], [-1.73, 3.32, 35.68], [-1.82, 2.12, 33.88], [-1.73, 5.05, 43.5], [-0.31, 5.82, 42.62], [1.11, 6.6, 41.61], [1.11, 6.6, 39.64], [1.1, 6.6, 37.64], [-1.71, 5.0, 36.64], [-0.32, 5.81, 35.68], [-0.09, 7.05, 33.19], [-0.31, 7.42, 43.5], [1.11, 8.2, 42.62], [2.53, 8.97, 41.61], [2.53, 8.97, 39.64], [2.52, 9.01, 37.65], [-0.32, 7.38, 36.66], [1.11, 8.16, 35.73], [1.76, 8.66, 32.09], [1.11, 9.79, 43.5], [2.53, 10.57, 42.62], [-3.15, 4.22, 41.61], [-3.16, 4.23, 39.64], [-3.14, 4.25, 37.64], [1.11, 9.75, 36.64], [2.58, 10.53, 35.64], [2.95, 10.69, 33.64], [-4.57, 5.05, 43.5], [-3.15, 5.82, 42.62], [-1.73, 6.6, 41.61], [-1.74, 6.6, 39.64], [-1.73, 6.59, 37.64], [-4.57, 4.99, 36.66], [-3.12, 5.79, 35.69], [-2.64, 6.23, 33.73]], "relaxed_positions_A": [[3.63, 3.91, 6.9], [2.03, 5.37, 7.15], [-1.62, 12.12, 7.1], [-0.09, 7.72, 9.21], [-3.64, 9.92, 8.94], [3.83, 6.9, 9.24], [0.22, 3.66, 9.28], [-1.59, 12.23, 11.37], [1.99, 5.5, 11.36], [0.02, 0.05, 11.68], [-3.54, 10.63, 11.75], [1.6, 1.99, 12.03], [-1.99, 8.7, 12.03], [0.04, 6.72, 14.23], [3.6, 3.96, 14.23], [-3.67, 7.15, 14.23], [-0.12, 10.66, 14.23], [-1.95, 8.72, 16.45], [1.6, 1.96, 16.45], [3.55, 3.56, 16.74], [0.0, 0.0, 16.74], [1.95, 5.52, 17.03], [-1.6, 12.28, 17.03], [-0.04, 7.52, 19.26], [-3.6, 10.28, 19.26], [3.67, 7.1, 19.26], [0.12, 3.58, 19.26], [-1.6, 12.28, 21.48], [1.95, 5.52, 21.48], [0.0, 0.0, 21.77], [3.55, 3.56, 21.77], [1.6, 1.96, 22.06], [-1.95, 8.72, 22.06], [0.04, 6.72, 24.28], [3.6, 3.96, 24.28], [-3.67, 7.15, 24.28], [-0.12, 10.66, 24.28], [-1.85, 8.84, 26.75], [1.78, 1.88, 26.66], [3.51, 3.63, 26.63], [7.03, 7.09, 26.75], [1.82, 5.39, 27.29], [-1.8, 12.32, 27.09], [-0.79, 7.93, 30.35], [-4.49, 9.29, 30.79], [3.78, 7.12, 29.43], [-0.02, 3.49, 29.11], [-1.26, 11.62, 31.47], [1.94, 5.54, 31.44], [3.6, 4.02, 31.64], [-3.48, 3.91, 6.9], [-5.08, 5.37, 7.15], [-1.62, 5.0, 7.1], [-0.09, 0.6, 9.21], [3.47, 9.92, 8.94], [-3.28, 6.9, 9.24], [0.22, 10.78, 9.28], [-1.59, 5.11, 11.37], [-5.12, 5.5, 11.36], [0.02, 7.17, 11.68], [3.57, 10.63, 11.75], [1.6, 9.11, 12.03], [5.12, 8.7, 12.03], [0.04, 13.84, 14.23], [-3.51, 3.96, 14.23], [3.44, 7.15, 14.23], [-0.12, 3.54, 14.23], [5.15, 8.72, 16.45], [1.6, 9.08, 16.45], [3.55, 10.68, 16.74], [0.0, 7.12, 16.74], [-5.15, 5.52, 17.03], [-1.6, 5.16, 17.03], [-0.04, 0.4, 19.26], [3.51, 10.28, 19.26], [-3.44, 7.1, 19.26], [0.12, 10.71, 19.26], [-1.6, 5.16, 21.48], [-5.15, 5.52, 21.48], [0.0, 7.12, 21.77], [3.55, 10.68, 21.77], [1.6, 9.08, 22.06], [5.15, 8.72, 22.06], [0.04, 13.84, 24.28], [-3.51, 3.96, 24.28], [3.44, 7.15, 24.28], [-0.12, 3.54, 24.28], [5.29, 8.87, 26.45], [1.65, 8.9, 26.54], [3.54, 10.63, 26.73], [0.01, 7.05, 26.67], [-5.31, 5.35, 26.9], [-1.68, 5.28, 27.11], [-0.15, 0.33, 29.27], [3.4, 10.22, 29.37], [-3.62, 7.04, 28.81], [0.19, 10.63, 28.85], [-1.41, 4.16, 31.96], [-4.73, 5.69, 31.48], [3.32, 10.66, 31.64], [-3.15, 7.41, 43.5], [-1.72, 8.19, 42.62], [-0.3, 8.97, 41.61], [-0.31, 8.97, 39.64], [-0.32, 9.0, 37.62], [-3.13, 7.38, 36.66], [-1.73, 8.15, 35.7], [-2.01, 8.75, 33.09], [-1.72, 9.79, 43.5], [-0.3, 10.57, 42.62], [1.12, 11.34, 41.61], [1.11, 11.34, 39.64], [1.11, 11.35, 37.62], [-1.74, 9.75, 36.61], [-0.31, 10.52, 35.62], [0.28, 10.12, 33.62], [-0.3, 12.16, 43.5], [1.12, 12.94, 42.62], [-4.57, 6.59, 41.61], [-4.57, 6.6, 39.64], [-4.57, 6.58, 37.63], [-0.32, 12.11, 36.63], [1.11, 12.86, 35.69], [0.59, 13.11, 33.71], [-5.99, 7.41, 43.5], [-4.57, 8.19, 42.62], [-3.14, 8.97, 41.61], [-3.15, 8.97, 39.64], [-3.15, 8.99, 37.63], [-5.99, 7.36, 36.66], [-4.54, 8.14, 35.71], [-4.71, 7.99, 33.5], [2.54, 2.67, 43.5], [-3.15, 10.57, 42.62], [-1.72, 11.34, 41.61], [-1.73, 11.34, 39.64], [-1.75, 11.35, 37.61], [2.53, 2.63, 36.64], [-3.2, 10.56, 35.63], [3.68, 3.73, 33.63], [3.96, 5.04, 43.5], [5.38, 5.82, 42.62], [-0.3, 13.71, 41.61], [-0.31, 13.72, 39.64], [-0.3, 13.7, 37.64], [3.93, 5.02, 36.64], [5.33, 5.8, 35.68], [4.98, 6.27, 33.68], [5.38, 7.41, 43.5], [-0.3, 1.07, 42.62], [1.12, 1.84, 41.61], [1.11, 1.85, 39.64], [1.13, 1.85, 37.64], [5.37, 7.37, 36.69], [-0.32, 1.01, 35.74], [0.0, 0.86, 32.22], [-0.3, 2.67, 43.5], [1.12, 3.45, 42.62], [2.54, 4.22, 41.61], [2.53, 4.22, 39.64], [2.51, 4.24, 37.62], [-0.31, 2.61, 36.68], [1.08, 3.41, 35.66], [0.79, 2.85, 33.71], [1.12, 5.04, 43.5], [2.54, 5.82, 42.62], [3.96, 6.59, 41.61], [3.96, 6.6, 39.64], [3.95, 6.59, 37.65], [1.08, 5.03, 36.62], [2.51, 5.85, 35.67], [2.45, 6.97, 33.94], [2.54, 7.41, 43.5], [3.96, 8.19, 42.62], [-1.72, 1.84, 41.61], [-1.73, 1.85, 39.64], [-1.73, 1.85, 37.66], [2.52, 7.39, 36.72], [3.96, 8.15, 35.74], [4.54, 7.67, 31.54], [3.96, 9.79, 43.5], [-1.72, 3.45, 42.62], [-0.3, 4.22, 41.61], [-0.31, 4.22, 39.64], [-0.31, 4.23, 37.63], [3.96, 9.74, 36.69], [-1.73, 3.32, 35.67], [-1.77, 2.08, 33.89], [-1.72, 5.04, 43.5], [-0.3, 5.82, 42.62], [1.12, 6.59, 41.61], [1.11, 6.6, 39.64], [1.09, 6.59, 37.64], [-1.71, 5.0, 36.63], [-0.33, 5.8, 35.66], [-0.04, 7.1, 33.12], [-0.3, 7.41, 43.5], [1.12, 8.19, 42.62], [2.54, 8.97, 41.61], [2.53, 8.97, 39.64], [2.52, 9.0, 37.65], [-0.32, 7.38, 36.65], [1.11, 8.13, 35.71], [1.87, 8.69, 32.09], [1.12, 9.79, 43.5], [2.54, 10.57, 42.62], [-3.14, 4.22, 41.61], [-3.15, 4.22, 39.64], [-3.14, 4.24, 37.63], [1.11, 9.75, 36.62], [2.59, 10.52, 35.64], [2.96, 10.62, 33.66], [-4.57, 5.04, 43.5], [-3.15, 5.82, 42.62], [-1.72, 6.59, 41.61], [-1.73, 6.6, 39.64], [-1.73, 6.58, 37.64], [-4.56, 4.99, 36.63], [-3.12, 5.78, 35.67], [-2.59, 6.33, 33.72]], "largest_force_eV_per_A": 0.044}, "notes_on_the_results": {"warnings": ["Alone, the slab of Sr₃SiO has states deep in its gap, as a face that isn't fully reconstructed does. Its bare levels, the dipole and the work may therefore be far from a real surface's, and so may the line-up where the crystals hardly bond.", "The Fermi level has reached r²SCAN's own valence band, whose carriers hold it back, so the barriers are less sure. The edges are read just behind the relaxed atoms.", "A negative barrier's size isn't reliable, since the edges were corrected after the charge had settled, and the k-mesh misses the band's extremum. It means that there is little or no barrier, and that the other is about the gap.", "The joined cell has rearranged, moving an atom of Sr in Sr₃SiO by 2.0 Å and an atom of Pt in PtCoO₂ by 2.3 Å, and another search could end elsewhere.", "The crystals have begun to react or mix, and the values include that. These atoms have lost at least half of their shortest bonds to their own crystal, and are bonded to the other: 2 Sr of Sr₃SiO (from O to Pt), 4 Pt of PtCoO₂ (from O to Sr) and 1 Pt of PtCoO₂ (from O to Si).", "Alone, the slab of Sr₃SiO has rearranged, moving an atom of Sr by 2.8 Å. Its bare levels are that slab's, and the work is measured against it."]}, "run_times": ["structure search with the learned potential PET-MAD and D3 (220 atoms): 1,004 s on 16 vCPUs (AMD EPYC).", "r²SCAN+rVV10 potentials and edges of a bulk crystal in our DFT code (20 atoms): 8 s on 16 vCPUs (AMD EPYC).", "HSE06 band edges of a bulk crystal in our DFT code (20 atoms): 11 s on 60 vCPUs (AMD EPYC).", "r²SCAN+rVV10 relaxation of a slab in our DFT code, 3 runs (100 to 220 atoms): 150 to 1,412 s each on 16 vCPUs (AMD EPYC, Intel Xeon).", "r²SCAN+rVV10 single point of a slab in our DFT code (220 atoms): 651 s on 60 vCPUs (Intel Xeon).", "r²SCAN+rVV10 single point of a slab in our DFT code (100 atoms): 581 s on 16 vCPUs (AMD EPYC).", "r²SCAN+rVV10 single point of a slab in our DFT code (120 atoms): 227 s on 16 vCPUs (AMD EPYC)."]}